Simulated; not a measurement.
{"solid": "Hf3P", "about": "A crystal that was calculated as a possible film or rival in conductors' atomic layer deposition. It may be unstable, or no solid at these temperatures. It was relaxed from a database's structure, with no shaking. No other forms were searched, so this needn't be the lowest or the usual one.", "method": "Plane-wave PAW DFT, with no Hubbard U or spin–orbit coupling. rev-vdW-DF2 made the structures, and the other functionals are single points on those. Each energy had a search for lower electronic states, and is extrapolated to no smearing. optB88-vdW is close kin to rev-vdW-DF2, so their agreement shows little, and RPBE has no dispersion, which leaves layered and molecular crystals strained or unbound. Every functional's thermal terms come from rev-vdW-DF2's harmonic phonons (by phonopy), at a fixed volume, with no electronic, magnetic or configurational entropy. Melting, sublimation and other changes of phase are ignored.", "lab_check": "This sort of solid hasn't been checked against measurements here.", "formation_in_eV_an_atom": {"from": "solid Hf and black phosphorus", "static_energy": {"rev-vdW-DF2": -0.808, "r²SCAN+rVV10": -0.884, "optB88-vdW": -0.778, "RPBE": -0.771}, "agreement_on_that": "The methods agree on the sign, and range over 0.11 eV an atom, or 14% of their mean.", "enthalpy_at_298_K": {"rev-vdW-DF2": -0.807, "r²SCAN+rVV10": -0.883, "optB88-vdW": -0.778, "RPBE": -0.771}, "free_energy_at_200_°C": {"rev-vdW-DF2": -0.79, "r²SCAN+rVV10": -0.866, "optB88-vdW": -0.76, "RPBE": -0.753}, "free_energy_at_300_°C": {"rev-vdW-DF2": -0.786, "r²SCAN+rVV10": -0.862, "optB88-vdW": -0.757, "RPBE": -0.75}, "free_energy_at_400_°C": {"rev-vdW-DF2": -0.782, "r²SCAN+rVV10": -0.859, "optB88-vdW": -0.753, "RPBE": -0.746}}, "in_rev-vdW-DF2": {"space_group": "P4_2/n (86)", "volume_in_Å³_an_atom": 18.77, "shortest_distances_in_Å": {"Hf–Hf": 2.907, "Hf–P": 2.659}, "structure": {"cell": {"a_Å": 10.658, "b_Å": 10.658, "c_Å": 5.287, "alpha": 90.0, "beta": 90.0, "gamma": 90.0}, "fractional_positions": "Hf 0.9156 0.3929 0.4679; Hf 0.1071 0.4156 0.9679; Hf 0.8929 0.5844 0.9679; Hf 0.0844 0.6071 0.4679; Hf 0.5844 0.1071 0.0321; Hf 0.3929 0.0844 0.5321; Hf 0.6071 0.9156 0.5321; Hf 0.4156 0.8929 0.0321; Hf 0.8617 0.0271 0.2795; Hf 0.4729 0.3617 0.7795; Hf 0.5271 0.6383 0.7795; Hf 0.1383 0.9729 0.2795; Hf 0.6383 0.4729 0.2205; Hf 0.0271 0.1383 0.7205; Hf 0.9729 0.8617 0.7205; Hf 0.3617 0.5271 0.2205; Hf 0.8191 0.2844 0.9887; Hf 0.2156 0.3191 0.4887; Hf 0.7844 0.6809 0.4887; Hf 0.1809 0.7156 0.9887; Hf 0.6809 0.2156 0.5113; Hf 0.2844 0.1809 0.0113; Hf 0.7156 0.8191 0.0113; Hf 0.3191 0.7844 0.5113; P 0.7944 0.0402 0.7860; P 0.4598 0.2944 0.2860; P 0.5402 0.7056 0.2860; P 0.2056 0.9598 0.7860; P 0.7056 0.4598 0.7140; P 0.0402 0.2056 0.2140; P 0.9598 0.7944 0.2140; P 0.2944 0.5402 0.7140"}, "phonons": {"atoms_in_the_supercell": 64, "highest_in_cm⁻¹_with_no_LO–TO_splitting": 332, "zero_point_energy_in_eV_an_atom": 0.03, "entropy_at_298_K_in_J/K_a_mole_of_formula_units": 141.4}}, "run_times": ["rev-vdW-DF2 relaxation of a crystal (32 atoms): 59 s on 16 vCPUs (AMD EPYC).", "rev-vdW-DF2 single point, with a search for lower electronic states (32 atoms): 162 s on 16 vCPUs (Intel Xeon).", "r²SCAN+rVV10 single point, with a search for lower electronic states (32 atoms): 210 s on 16 vCPUs (AMD EPYC).", "optB88-vdW single point, with a search for lower electronic states (32 atoms): 135 s on 16 vCPUs (AMD EPYC).", "RPBE single point, with a search for lower electronic states (32 atoms): 152 s on 16 vCPUs (AMD EPYC).", "rev-vdW-DF2 forces for phonopy's finite displacements, in the DFT code (64 atoms): 533 s on 16 vCPUs (AMD EPYC)."]}